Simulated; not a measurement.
{"material": "Im-3m Fe(110) on I-42d SiO₂(110)", "family": "metals on semiconductors and insulators", "design": {"substrate": "SiO2 I-42d", "film": "Fe", "fit": 1}, "method": "One abrupt interface between two stoichiometric slabs in vacuum, at 0 K, with the film strained to the substrate. Indices are on the axes of each space group's standard setting. Each crystal was relaxed beforehand in r²SCAN+rVV10 in VASP. The learned potential PET-MAD ranked its faces and endings, and with D3 chose the arrangement, and but for magnetic metals and some other magnets set the film's thinning and inner displacements and each slab's far face, which DFT holds as they are. r²SCAN+rVV10 in our DFT code (PAW, 480 eV, dipole correction) relaxed up to 6 Å on each side of the interface, and the same atoms of each slab alone, for up to three pairs of endings. The values are those of the pair with the highest work of separation less the cost of its two cuts, which is the potential's less what the bare slabs gain in DFT. That pair's bare substrate is then looked up in a table, made once beforehand, of the slabs that this library's calculations relaxed for the same cut of that face. The lowest in the same cell and on the same k-mesh is taken, unless one on another mesh, or in a smaller cell that tiles this one, is clearly lower. Any with more paired anions is passed over. The table's slab is run as it stands, in this cell and on this k-mesh, and here it's 0.98 J/m² lower than the search's own. So the work of separation, the substrate's bare levels and the dipole are that slab's. The bare film is the search's own, and may not be its lowest. The field that carries the joined cell's band edges to the interface is still fitted with the search's own slab. Band edges are those of the unstrained bulk crystals in HSE06, plus any spin–orbit shift, lined up by the atoms' potentials in each slab's middle, and followed to the interface along any field there.", "check_against_measurements": {"summary": "The barriers were compared with published measurements on 249 pairs, whatever face was measured and with a pair's two barriers related by its measured gap, and were 0.45 eV off for electrons and 0.53 for holes (root mean square), with the largest misses on wide gaps. Their differences between two substrates under one metal beat predicting none, though for electrons only narrowly without the gaps of over 5 eV, but those between two metals on one substrate didn't: they were 0.44 eV off against 0.38, though 70% of those measured at 0.2 eV or more had the right sign. The works were compared with those of 62 pairs, mostly from liquid drops on ceramics or glass and then raised by 28% (the median by which the solid metals' calculated surface energies exceed their liquids' measured surface tensions), and were 0.76 J/m² too high on average, most of all on nitrides, SiC and diamond, and their differences were worse than predicting none (1.04 against 0.54 J/m²). The dipole is unchecked. Where two metals' barriers were calculated to differ by 0.65 eV or more, the measured difference was typically a third of that, so a ranking of metals is the calculation's, and may not hold in real contacts. The 25 electron barriers that were calculated at 0.6 eV or less, with 1.5 eV or more for holes, were 0.5 eV too low on average. About a fifth of the library was added after this comparison: most of its magnets, ordered alloys and semimetals, every crystal of over 24 atoms, and those with Pr, Nd or a noble gas. Eleven electron barriers with those metals, seven of them Cr's, were then 0.77 eV off, or 0.43 without Cr on BN, which was 2.2 eV too low. Three more were stopped unfinished.", "properties": {"electron barrier": {"bar": "missed, with an error in a change of substrate of 0.63 eV, against a bar of 0.40 and 1.31 for predicting no change", "least_change_taken_as_resolved": "0.65 eV"}, "hole barrier": {"bar": "missed, with an error in a change of substrate of 0.80 eV, against a bar of 0.40 and 1.71 for predicting no change", "least_change_taken_as_resolved": "0.8 eV"}}, "failed": {"a barrier's change between two metals on one substrate": "an error of 0.44 eV, against a bar of 0.40 and 0.38 for predicting no change", "work of separation": "an error in a change of 1.04 J/m², against a bar of 0.45 and 0.54 for predicting no change"}}, "known_limit": "Against measurements of liquid metals on crystals with a gap, this method's works of separation did worse than predicting no change. They are those of ideal, clean faces, and can be many times the measured ones, above all on diamond, SiC and nitrides. Our DFT code often warns that a k-mesh, which is shifted off Γ, lacks the crystal's symmetry. For 107 bulk crystals with that warning, the HSE06 gaps were within 0.1 eV of VASP's. Its effect on the slabs is untested.", "warnings": ["Nothing tests how far the two crystals would react in time, or whether this interface could be grown. Other faces, endings or oxygen contents can give very different values."], "caution": "Some of these results are doubtful; see the notes after them.", "substrate": {"formula": "SiO2", "space_group": "I-42d", "lattice_lengths_A": [4.886, 4.886, 7.298], "face": "(110)", "cells_in_the_ending": 1, "outer_planes_before_relaxing": "O, Si at 0.5 Å, O at 1.0 Å, O at 1.7 Å", "on_the_relaxed_bare_face": "each element's outermost atom lies at a depth of 0.0 Å for O and 1.2 Å for Si", "hse06_gap_eV": 7.83, "r2scan_rvv10_gap_without_spin_orbit_coupling_eV": 6.53, "spin_orbit_coupling_included": false, "bare_ionisation_energy_eV": 9.66, "bare_electron_affinity_eV": 1.83}, "film": {"formula": "Fe", "space_group": "Im-3m", "lattice_lengths_A": [2.855, 2.855, 2.855], "face": "(110)", "cells_in_the_ending": 1, "outer_planes_before_relaxing": "Fe, Fe at 2.0 Å", "note": "The lattice lengths are the unstrained crystal's, and the bare levels the strained film's.", "bare_work_function_eV": 5.07}, "fit": "9 cells of Fe(110) on 2 of SiO₂(110), with [1-12] along [1-10], in 50.4 Å² and 120 atoms; the film is strained by −1.2% and −1.6% in the plane and +1.5% along its normal", "values": {"electron_barrier_eV": 3.2, "hole_barrier_eV": 4.63, "work_of_separation_J_per_m2": 0.9, "shortest_distance_across_A": 2.02, "interface_dipole_eV": 0.04}, "standard_errors": {}, "definitions": {"electron_barrier_eV": "The substrate's conduction edge less the Fermi level.", "hole_barrier_eV": "The Fermi level less the substrate's valence edge.", "work_of_separation_J_per_m2": "The energy to part the interface into two relaxed slabs, with the film still strained.", "shortest_distance_across_A": "The shortest distance between an atom of the substrate and one of the film.", "interface_dipole_eV": "How far joining raises the film's levels against the substrate's, from where a common vacuum level puts them."}, "search": ["the learned potential PET-MAD, with D3's dispersion, relaxed 32 placings, and has a work of separation of 2.28 J/m² for this one, against its own bare slabs", "SiO₂ ends, before relaxing and in one cell of its face, in O, Si at 0.5 Å, O at 1.0 Å, O at 1.7 Å", "the potential has no spin, and was given Cr in place of Fe", "in the search, ferromagnetic Fe kept its bulk's structure throughout"], "other_endings": [], "bonding": "shortest distance across 2.02 Å (Fe–O, the film's atom first); contacts within 1.17 times their covalent radii and 0.7 Å of both atoms' shortest: Fe–O 11.9 per nm² at 2.02–2.20 Å, Fe–Si 9.9 per nm² at 2.30–2.70 Å", "structure": {"cell_A": [[4.75, 5.017, 0.0], [-5.3, 5.017, 0.0], [0.0, 0.0, 44.8]], "symbols": "O Si O O Si O O Si O O Si O O Si O O Si O O Si O O Si O O Si O O Si O O Si O O Si O O Si O O Si O O Si O O Si O O Si O O Si O O Si O O Si O O Si O O Si O Fe Fe Fe Fe Fe Fe Fe Fe Fe Fe Fe Fe Fe Fe Fe Fe Fe Fe Fe Fe Fe Fe Fe Fe Fe Fe Fe Fe Fe Fe Fe Fe Fe Fe Fe Fe Fe Fe Fe Fe Fe Fe Fe Fe Fe Fe Fe Fe Fe Fe Fe Fe Fe Fe", "substrate_atoms": 66, "positions_from_the_learned_potential_A": [[0.73, 2.08, 7.24], [1.91, 2.48, 8.09], [2.5, 3.94, 8.37], [-2.57, 6.5, 9.06], [-2.77, 4.99, 9.58], [0.75, 4.74, 10.11], [3.26, 4.74, 10.81], [-5.29, 5.02, 11.33], [0.19, 1.53, 11.82], [0.05, 4.03, 12.57], [-0.14, 2.51, 13.06], [-1.92, 7.26, 13.55], [0.86, 2.24, 14.3], [2.38, 2.51, 14.79], [2.56, 4.03, 15.28], [-2.6, 6.54, 16.03], [-2.79, 5.02, 16.52], [0.73, 4.75, 17.01], [3.24, 4.75, 17.75], [-5.3, 5.02, 18.25], [0.19, 1.53, 18.74], [0.05, 4.03, 19.48], [-0.14, 2.51, 19.97], [-1.92, 7.23, 20.44], [0.87, 2.22, 21.21], [2.38, 2.52, 21.67], [2.54, 4.07, 22.09], [-2.54, 6.6, 22.93], [-2.78, 5.09, 23.46], [0.71, 4.63, 23.87], [3.26, 4.67, 24.55], [-0.57, 9.95, 25.24], [-0.16, 1.49, 25.91], [0.45, 7.1, 7.24], [1.63, 7.49, 8.09], [-2.53, 3.94, 8.37], [2.46, 6.5, 9.06], [2.25, 4.99, 9.58], [-4.27, 4.74, 10.11], [-1.76, 4.74, 10.81], [-0.26, 5.02, 11.33], [-0.09, 6.55, 11.82], [-0.22, 9.05, 12.57], [-0.41, 7.53, 13.06], [-1.65, 2.24, 13.55], [0.59, 7.26, 14.3], [-2.65, 2.51, 14.79], [-2.46, 4.03, 15.28], [2.43, 6.54, 16.03], [2.24, 5.02, 16.52], [-4.3, 4.75, 17.01], [-1.79, 4.75, 17.75], [-0.27, 5.02, 18.25], [-0.09, 6.54, 18.74], [-0.22, 9.05, 19.48], [-0.41, 7.53, 19.97], [-1.64, 2.27, 20.52], [0.58, 7.28, 21.22], [-2.66, 2.53, 21.73], [-2.49, 4.04, 22.28], [2.36, 6.55, 22.98], [2.22, 4.99, 23.37], [-4.3, 4.96, 23.97], [-1.77, 4.81, 24.71], [-0.21, 4.8, 25.19], [0.14, 6.36, 25.89], [-1.59, 8.66, 37.56], [2.33, 3.36, 35.52], [-1.59, 8.66, 33.47], [2.33, 3.36, 31.42], [-1.59, 8.66, 29.37], [2.33, 3.36, 27.32], [0.17, 6.99, 37.56], [-1.21, 6.71, 35.52], [0.17, 6.99, 33.47], [-1.21, 6.71, 31.42], [0.17, 6.99, 29.37], [-1.21, 6.71, 27.32], [-3.58, 4.2, 37.56], [-0.21, 8.94, 35.52], [-3.58, 4.2, 33.47], [-0.21, 8.94, 31.42], [-3.58, 4.2, 29.37], [-0.21, 8.94, 27.32], [-2.59, 6.43, 37.56], [-3.97, 6.15, 35.52], [-2.59, 6.43, 33.47], [-3.97, 6.15, 31.42], [-2.59, 6.43, 29.37], [-3.97, 6.15, 27.32], [1.94, 5.31, 37.56], [0.56, 5.03, 35.52], [1.94, 5.31, 33.47], [0.56, 5.03, 31.42], [1.94, 5.31, 29.37], [0.56, 5.03, 27.32], [-1.82, 2.53, 37.56], [1.55, 7.26, 35.52], [-1.82, 2.53, 33.47], [1.55, 7.26, 31.42], [-1.82, 2.53, 29.37], [1.55, 7.26, 27.32], [-0.82, 4.76, 37.56], [-2.2, 4.48, 35.52], [-0.82, 4.76, 33.47], [-2.2, 4.48, 31.42], [-0.82, 4.76, 29.37], [-2.2, 4.48, 27.32], [-0.05, 0.85, 37.56], [3.32, 5.59, 35.52], [-0.05, 0.85, 33.47], [3.32, 5.59, 31.42], [-0.05, 0.85, 29.37], [3.32, 5.59, 27.32], [0.94, 3.08, 37.56], [-0.44, 2.8, 35.52], [0.94, 3.08, 33.47], [-0.44, 2.8, 31.42], [0.94, 3.08, 29.37], [-0.44, 2.8, 27.32]], "relaxed_positions_A": [[0.73, 2.08, 7.24], [1.91, 2.48, 8.09], [2.5, 3.94, 8.37], [-2.57, 6.5, 9.06], [-2.77, 4.99, 9.58], [0.75, 4.74, 10.11], [3.26, 4.74, 10.81], [-5.29, 5.02, 11.33], [0.19, 1.53, 11.82], [0.05, 4.03, 12.57], [-0.14, 2.51, 13.06], [-1.92, 7.26, 13.55], [0.86, 2.24, 14.3], [2.38, 2.51, 14.79], [2.56, 4.03, 15.28], [-2.6, 6.54, 16.03], [-2.79, 5.02, 16.52], [0.73, 4.75, 17.01], [3.24, 4.75, 17.75], [-5.3, 5.02, 18.25], [0.19, 1.53, 18.74], [0.05, 4.03, 19.48], [-0.14, 2.51, 19.97], [-1.93, 7.22, 20.43], [0.86, 2.21, 21.2], [2.38, 2.51, 21.66], [2.56, 4.06, 22.07], [-2.57, 6.59, 22.93], [-2.79, 5.08, 23.45], [0.72, 4.68, 23.83], [3.26, 4.64, 24.55], [-0.58, 10.05, 25.24], [-0.18, 1.63, 25.69], [0.45, 7.1, 7.24], [1.63, 7.49, 8.09], [-2.53, 3.94, 8.37], [2.46, 6.5, 9.06], [2.25, 4.99, 9.58], [-4.27, 4.74, 10.11], [-1.76, 4.74, 10.81], [-0.26, 5.02, 11.33], [-0.09, 6.55, 11.82], [-0.22, 9.05, 12.57], [-0.41, 7.53, 13.06], [-1.65, 2.24, 13.55], [0.59, 7.26, 14.3], [-2.65, 2.51, 14.79], [-2.46, 4.03, 15.28], [2.43, 6.54, 16.03], [2.24, 5.02, 16.52], [-4.3, 4.75, 17.01], [-1.79, 4.75, 17.75], [-0.27, 5.02, 18.25], [-0.09, 6.54, 18.74], [-0.22, 9.05, 19.48], [-0.41, 7.53, 19.97], [-1.65, 2.27, 20.48], [0.58, 7.28, 21.22], [-2.66, 2.53, 21.72], [-2.48, 4.05, 22.25], [2.41, 6.54, 22.94], [2.24, 4.99, 23.35], [-4.29, 4.87, 23.99], [-1.74, 4.83, 24.69], [-0.16, 4.97, 25.16], [0.1, 6.55, 25.67], [-1.64, 8.87, 37.36], [2.28, 3.57, 35.31], [-1.64, 8.87, 33.26], [2.28, 3.58, 31.25], [-1.65, 8.87, 29.23], [2.32, 3.63, 27.12], [0.13, 7.2, 37.36], [-1.25, 6.92, 35.31], [0.13, 7.2, 33.26], [-1.25, 6.92, 31.23], [0.13, 7.2, 29.2], [-1.28, 6.95, 27.09], [-3.62, 4.41, 37.36], [-0.25, 9.15, 35.31], [-3.62, 4.41, 33.26], [-0.25, 9.15, 31.24], [-3.61, 4.43, 29.23], [-0.22, 9.15, 27.35], [-2.63, 6.64, 37.36], [-4.01, 6.36, 35.31], [-2.63, 6.64, 33.26], [-4.0, 6.38, 31.23], [-2.63, 6.66, 29.17], [-4.0, 6.38, 27.16], [1.9, 5.53, 37.36], [0.52, 5.25, 35.31], [1.9, 5.53, 33.26], [0.51, 5.25, 31.23], [1.92, 5.54, 29.24], [0.54, 5.2, 27.34], [-1.86, 2.74, 37.36], [1.51, 7.48, 35.31], [-1.86, 2.74, 33.26], [1.52, 7.48, 31.22], [-1.86, 2.75, 29.12], [1.45, 7.44, 27.0], [-0.86, 4.97, 37.36], [-2.24, 4.69, 35.31], [-0.86, 4.97, 33.26], [-2.24, 4.69, 31.24], [-0.9, 4.97, 29.2], [-2.31, 4.69, 27.09], [-0.09, 1.07, 37.36], [3.28, 5.8, 35.31], [-0.09, 1.07, 33.26], [3.28, 5.81, 31.25], [-0.09, 1.08, 29.23], [3.28, 5.84, 27.23], [0.9, 3.3, 37.36], [-0.48, 3.02, 35.31], [0.9, 3.3, 33.26], [-0.49, 3.02, 31.22], [0.91, 3.31, 29.2], [-0.47, 3.09, 27.04]], "largest_force_eV_per_A": 0.057}, "notes_on_the_results": {"warnings": ["Alone, the slab of SiO₂ has rearranged, moving an atom of O by 2.7 Å. Its bare levels are that slab's, and the work is measured against it.", "The method joins the film to the table's slab again only where under 0.5 J/m² of work is left, so this joined cell is the search's own, and may not be the lowest. A lower one would have a higher work, and could have another line-up and dipole.", "The comparison with measurements had each search's own bare slabs and joined cell, so it doesn't test a work that is found this way."]}, "run_times": ["structure search with the learned potential PET-MAD and D3 (120 atoms): 211 s on 16 vCPUs (Intel Xeon).", "r²SCAN+rVV10 potentials and edges of a bulk crystal in our DFT code (6 atoms): 6 s on 16 vCPUs (AMD EPYC).", "HSE06 band edges of a bulk crystal in our DFT code (6 atoms): 8 s on 16 vCPUs (AMD EPYC).", "r²SCAN+rVV10 relaxation of a slab in our DFT code, 3 runs (54 to 120 atoms): 36 to 973 s each on 16 vCPUs (AMD EPYC, Intel Xeon).", "r²SCAN+rVV10 single point of a slab in our DFT code (120 atoms): 518 s on 60 vCPUs (AMD EPYC).", "r²SCAN+rVV10 single point of a slab in our DFT code, 2 runs (54 to 66 atoms): 141 to 369 s each on 16 vCPUs (Intel Xeon).", "r²SCAN+rVV10 single point of the table's slab in our DFT code (66 atoms): 69 s on 16 vCPUs (AMD EPYC).", "HSE06 band edges of SiO₂, at listed points and over the zone, in our DFT code (6 atoms): 9 s on 16 vCPUs (AMD EPYC)."]}